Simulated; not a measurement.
{"material": "amorphous Si₅₄Ta₃₉Mg₇ oxide", "family": "silicate, aluminate and oxynitride glasses", "design": {"Al": 0, "Mg": 7, "Sr": 0, "La": 0, "Y": 0, "Sc": 0, "Ta": 39, "Ti": 0, "nitrogen": 0}, "nominal_atomic_percent": {"Si": 17.28, "Ta": 12.48, "Mg": 2.24, "O": 68.0}, "method": "One small cell of this glass, which a learned potential quenched from the melt. r²SCAN in the DFT code relaxed the atoms without spin, in a cell whose volume the potential had set, and HSE06 was run on the result. A gap lies between a cell's highest filled and lowest empty levels at Γ, so tail and defect states count. The formation energy is from the elements' crystals and O₂ and N₂ molecules, with no correction. The quench is many orders of magnitude faster than any real melt's, and the glass has no hydrogen or pores, so a deposited film may be denser or lighter. This composition may crystallise or unmix when it is really melted.", "check_against_measurements": "None of these values has been checked against measurements.", "atoms_in_the_cell": {"Mg": 2, "O": 55, "Si": 14, "Ta": 10}, "shows_crystalline_order": false, "formation_energy_ev_per_atom": -2.915, "r2scan_gap_ev": 3.46, "hse06_gap_ev": 4.6, "relaxation": {"converged": true, "steps": 11, "energy_change_ev": -0.275, "largest_force_left_ev_per_angstrom": 0.044}, "structure_from_the_learned_potential": {"cubic_cell_side_angstrom": 10.764, "positions_angstrom": {"Mg": [[8.419, 8.74, 5.112], [5.944, 9.08, 6.469]], "O": [[7.186, 3.048, 8.557], [10.738, 4.786, 2.827], [2.057, 3.696, 1.637], [2.563, 6.449, 9.29], [6.146, 1.968, 10.586], [7.809, 5.047, 6.764], [6.429, 8.788, 0.916], [4.504, 7.545, 10.27], [9.685, 9.684, 8.627], [10.364, 3.445, 0.592], [10.468, 6.031, 0.568], [5.219, 1.308, 8.243], [8.058, 4.869, 0.188], [9.081, 9.394, 0.396], [9.401, 1.074, 7.084], [4.435, 9.213, 2.657], [6.38, 0.641, 1.977], [7.785, 9.754, 6.734], [0.477, 0.156, 10.387], [0.534, 2.239, 5.636], [2.567, 1.727, 0.03], [4.43, 2.493, 1.706], [2.872, 9.805, 10.61], [8.614, 6.315, 2.346], [6.208, 5.802, 9.007], [2.983, 3.642, 4.712], [4.465, 8.163, 5.081], [8.767, 3.067, 5.448], [6.092, 3.313, 5.82], [7.636, 0.483, 8.947], [6.844, 3.328, 1.99], [4.126, 4.784, 7.772], [2.446, 0.035, 5.926], [5.832, 6.822, 3.105], [9.622, 4.822, 9.048], [9.507, 0.794, 4.458], [5.619, 5.822, 0.993], [0.357, 2.096, 2.811], [6.853, 7.55, 5.511], [9.02, 0.797, 1.864], [3.814, 4.113, 10.491], [4.582, 9.367, 7.846], [4.869, 5.626, 5.216], [3.533, 2.209, 6.551], [0.591, 8.336, 10.216], [2.407, 0.487, 8.531], [7.946, 9.284, 3.29], [2.054, 8.799, 4.101], [2.987, 0.849, 3.617], [0.27, 10.152, 2.886], [4.931, 10.636, 5.546], [2.962, 7.38, 1.44], [7.307, 4.833, 4.058], [10.287, 8.55, 4.988], [0.26, 7.503, 2.686]], "Si": [[5.969, 2.08, 1.413], [9.719, 1.8, 5.695], [3.222, 2.987, 0.775], [2.065, 0.376, 10.102], [10.302, 9.595, 10.125], [0.467, 8.744, 3.742], [6.535, 1.633, 9.084], [0.495, 3.491, 1.972], [5.564, 7.014, 4.73], [10.172, 0.751, 2.969], [8.621, 10.594, 7.807], [7.511, 4.075, 5.456], [9.679, 4.767, 10.685], [10.231, 6.22, 2.185]], "Ta": [[4.351, 4.016, 6.054], [7.747, 10.041, 1.694], [3.637, 9.813, 4.256], [7.732, 4.793, 8.621], [2.439, 7.938, 10.518], [7.06, 5.222, 2.134], [4.309, 5.636, 9.526], [4.989, 7.728, 1.483], [3.901, 0.22, 7.343], [2.302, 1.853, 5.071]]}}, "structure_relaxed_by_dft": {"cubic_cell_side_angstrom": 10.764, "positions_angstrom": {"Mg": [[8.424, 8.745, 5.102], [5.927, 9.087, 6.459]], "O": [[7.24, 3.047, 8.586], [10.742, 4.821, 2.801], [2.088, 3.704, 1.65], [2.605, 6.279, 9.418], [6.209, 1.905, 10.613], [7.746, 5.066, 6.696], [6.418, 8.753, 0.922], [4.486, 7.524, 10.295], [9.708, 9.647, 8.574], [10.432, 3.527, 0.52], [10.402, 6.113, 0.602], [5.299, 1.281, 8.236], [8.055, 4.823, 0.332], [9.089, 9.351, 0.367], [9.42, 1.049, 7.033], [4.414, 9.23, 2.627], [6.385, 0.594, 2.04], [7.772, 9.755, 6.72], [0.468, 0.109, 10.354], [0.541, 2.23, 5.598], [2.535, 1.649, 0.103], [4.429, 2.407, 1.726], [2.859, 9.736, 10.562], [8.569, 6.326, 2.398], [6.282, 5.823, 9.081], [3.005, 3.69, 4.778], [4.448, 8.18, 5.042], [8.759, 3.074, 5.461], [6.073, 3.284, 5.793], [7.723, 0.487, 8.952], [6.788, 3.31, 2.017], [4.215, 4.774, 7.857], [2.471, 0.076, 5.937], [5.777, 6.818, 3.078], [9.536, 4.951, 9.095], [9.467, 0.842, 4.376], [5.553, 5.787, 0.952], [0.313, 2.136, 2.731], [6.85, 7.585, 5.456], [8.998, 0.808, 1.783], [3.85, 3.995, 10.501], [4.539, 9.365, 7.837], [4.909, 5.654, 5.289], [3.594, 2.228, 6.57], [0.598, 8.31, 10.171], [2.437, 0.512, 8.544], [8.034, 9.27, 3.222], [2.031, 8.883, 4.098], [3.008, 0.896, 3.639], [0.248, 10.195, 2.854], [4.909, 10.629, 5.561], [2.887, 7.401, 1.452], [7.29, 4.812, 4.021], [10.29, 8.683, 5.032], [0.2, 7.547, 2.747]], "Si": [[5.976, 2.023, 1.443], [9.73, 1.791, 5.644], [3.216, 2.915, 0.807], [2.057, 0.324, 10.092], [10.295, 9.554, 10.084], [0.436, 8.823, 3.766], [6.589, 1.611, 9.097], [0.504, 3.535, 1.936], [5.546, 7.037, 4.714], [10.144, 0.789, 2.894], [8.651, 10.577, 7.772], [7.485, 4.046, 5.404], [9.651, 4.836, 10.72], [10.192, 6.268, 2.224]], "Ta": [[4.361, 4.039, 6.102], [7.779, 10.038, 1.655], [3.629, 9.841, 4.265], [7.716, 4.807, 8.533], [2.411, 7.875, 10.516], [7.043, 5.189, 2.085], [4.372, 5.575, 9.642], [4.973, 7.767, 1.484], [3.922, 0.231, 7.36], [2.339, 1.869, 5.1]]}}, "run_times": ["a learned potential's quench at 7 K/ps in LAMMPS, 4 melts to a run, 4 runs (400 atoms): 3,526 to 3,594 s each on 4 vCPUs (AMD EPYC).", "a learned potential's quench of 6 small cells in LAMMPS (81 atoms): 170 s on 4 vCPUs (AMD EPYC).", "r²SCAN relaxation, 6 runs (79 to 81 atoms): 46 to 164 s each on 16 vCPUs (AMD EPYC, Intel Xeon).", "r²SCAN single point, 6 runs (79 to 81 atoms): 7 to 13 s each on 16 vCPUs (AMD EPYC).", "HSE06 single point, 6 runs (79 to 81 atoms): 20 to 25 s each on 16 vCPUs (AMD EPYC)."]}